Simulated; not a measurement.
{"reaction": "PtF6 + SiCl2 → Pt(SiCl2F)F5", "what": "Insertion in the gas: SiCl2 inserts into the Pt–F bond.", "about": "One reaction of two uncharged molecules in the gas. The first is a precursor for atomic layer or chemical vapour deposition, a fragment of one or the product of its earlier exchanges, and the other a co-reactant, etchant, by-product or radical that it may meet. Such reactions run where doses overlap, and are only analogues of those on a surface. The reaction was listed by rule, so the same pair may react faster in another way, and its molecules may never have been made. Each is taken as a monomer, though some, such as BH3 and many of Al's, dimerise. Formulas show which atoms are joined, and no multiple bonds.", "method": {"program": "PySCF 2.15.1, in Gaussian basis sets with density fitting. Elements beyond Kr have scalar-relativistic core potentials, and lighter ones no relativity.", "search": "The learned potential OrbMol-v2 searched each molecule's shapes, conformers and spins. It sought the path from random guesses with the bonds half made, and by drawing the free molecules together, and followed each saddle down on both sides. Isomers of one complex are taken to interconvert freely.", "structures": "The lowest few forms of each molecule and the lowest path's saddles were relaxed in ωB97X-D3(BJ), in def2-TZVP with def2-SVP on C and H. So were that path's intermediates, and the reactants' complex and the deepest one where the potential binds them by over 34 kJ/mol, in one whole spin. That functional also gave the harmonic vibrations (by finite differences), the dipoles, the Mayer bond orders and the Hirshfeld charges, whose free atoms are spherical, spin-restricted Hartree–Fock ones."}, "no_result": "No minimum was found in which Pt(SiCl2F)F5 stays as it's written. In ωB97X-D3(BJ) the lowest of its 9 starts relaxed to a form in which a new F–Si bond has formed. So no path was sought.", "run_times": ["search over shapes, conformers and spins, with the learned potential OrbMol-v2, 3 runs (3 to 10 atoms): 10 to 94 s each on 4 vCPUs (AMD EPYC, Intel Xeon).", "ωB97X-D3(BJ) relaxations and vibrations, and single points in four functionals, in PySCF, 2 runs (7 to 10 atoms): 4,288 to 13,707 s each on 16 vCPUs (AMD EPYC).", "ωB97X-D3(BJ) relaxations and vibrations, and single points in four functionals, in PySCF (3 atoms): 74 s on 4 vCPUs (AMD EPYC)."]}